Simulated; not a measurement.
{"series": "Grain boundaries in RuAl (CsCl type): symmetric tilt about [001]", "what_changes": "the tilt angle, which is 0° on (100)", "about": "These values are gathered from the members' own records, and the series may have further members that aren't given here. A pair of members is compared in the methods that have both. The methods disagree on it if two put it in opposite orders, each by more than any stated margin, and it's otherwise too close to tell if one is within that margin. Signs are counted likewise. A percentage is null where the mean size is within the margin. Agreement between methods doesn't show that they're right.", "quantities": [{"quantity": "the boundary's energy, in J/m²", "methods_and_checks": ["DFT at 0 K in the DFT code, on the lowest form that a search with potentials found, but for any that was set aside. r²SCAN relaxed it, and PBEsol and RPBE are single points, scaled to their own bulk volumes. The boundary has the crystal's own composition. The parted faces keep the boundary's repeat, with no larger reconstruction, and may keep part of the boundary. A larger repeat or a further search may find a weaker cut. Our energies of conducting compounds' boundaries have no lab check, as we found no usable measurement."], "members": [{"member": "18.9°, Σ37 (610)[001] symmetric tilt boundary", "r²SCAN": 1.422, "PBEsol": 1.426, "RPBE": 1.27}, {"member": "22.6°, Σ13 (510)[001] symmetric tilt boundary", "r²SCAN": 1.439, "PBEsol": 1.444, "RPBE": 1.285}, {"member": "28.1°, Σ17 (410)[001] symmetric tilt boundary", "note": "Few or none of the search's random starts led straight to this form, so a lower one may well exist.", "r²SCAN": 1.446, "PBEsol": 1.477, "RPBE": 1.313}, {"member": "36.9°, Σ5 (310)[001] symmetric tilt boundary", "r²SCAN": 1.424, "PBEsol": 1.48, "RPBE": 1.311}, {"member": "43.6°, Σ29 (520)[001] symmetric tilt boundary", "note": "Few or none of the search's random starts led straight to this form, so a lower one may well exist.", "r²SCAN": 1.418, "PBEsol": 1.464, "RPBE": 1.294}, {"member": "53.1°, Σ5 (210)[001] symmetric tilt boundary", "r²SCAN": 1.198, "PBEsol": 1.248, "RPBE": 1.104}, {"member": "61.9°, Σ17 (530)[001] symmetric tilt boundary", "note": "The grains are distorted even in their middles (an atom's neighbours lie up to 0.13 Å from their places), so the two boundaries interact. ", "r²SCAN": 1.471, "PBEsol": 1.486, "RPBE": 1.324}, {"member": "67.4°, Σ13 (320)[001] symmetric tilt boundary", "note": "The grains are distorted even in their middles (an atom's neighbours lie up to 0.20 Å from their places), so the two boundaries interact. ", "r²SCAN": 1.554, "PBEsol": 1.536, "RPBE": 1.378}, {"member": "73.7°, Σ25 (430)[001] symmetric tilt boundary", "note": "The grains are distorted even in their middles (an atom's neighbours lie up to 0.21 Å from their places), so the two boundaries interact. ", "r²SCAN": 1.488, "PBEsol": 1.487, "RPBE": 1.325}, {"member": "77.3°, Σ41 (540)[001] symmetric tilt boundary", "note": "Few or none of the search's random starts led straight to this form, so a lower one may well exist. The grains are distorted even in their middles (an atom's neighbours lie up to 0.18 Å from their places), so the two boundaries interact. ", "r²SCAN": 1.415, "PBEsol": 1.401, "RPBE": 1.254}], "agreement": {"margin": 0.02, "all methods": {"on_each_member's_sign": {"agree": 10, "disagree": 0}, "on_each_pair's_order": {"agree": 28, "disagree": 0, "too_close_to_tell": 17}}, "PBEsol against r²SCAN": {"on_each_member's_sign": {"agree": 10, "disagree": 0}, "on_each_pair's_order": {"agree": 28, "disagree": 0, "too_close_to_tell": 17}, "mean_difference": 0.0174, "mean_absolute_difference_as_percent_of_the_mean_size": 1.7, "mean_absolute_difference_in_changes_between_members_as_percent_of_their_mean_size": 35.4}, "RPBE against r²SCAN": {"on_each_member's_sign": {"agree": 10, "disagree": 0}, "on_each_pair's_order": {"agree": 28, "disagree": 0, "too_close_to_tell": 17}, "mean_difference": -0.142, "mean_absolute_difference_as_percent_of_the_mean_size": 9.9, "mean_absolute_difference_in_changes_between_members_as_percent_of_their_mean_size": 33.0}}}, {"quantity": "the work of separation, in J/m²", "methods_and_checks": ["DFT at 0 K in the DFT code, on the lowest form that a search with potentials found, but for any that was set aside. r²SCAN relaxed it, and PBEsol and RPBE are single points, scaled to their own bulk volumes. The boundary has the crystal's own composition. The parted faces keep the boundary's repeat, with no larger reconstruction, and may keep part of the boundary. A larger repeat or a further search may find a weaker cut. Our energies of conducting compounds' boundaries have no lab check, as we found no usable measurement."], "members": [{"member": "18.9°, Σ37 (610)[001] symmetric tilt boundary", "r²SCAN": 3.99, "PBEsol": 4.36, "RPBE": 3.51}, {"member": "22.6°, Σ13 (510)[001] symmetric tilt boundary", "r²SCAN": 3.94, "PBEsol": 4.32, "RPBE": 3.47}, {"member": "28.1°, Σ17 (410)[001] symmetric tilt boundary", "note": "Few or none of the search's random starts led straight to this form, so a lower one may well exist.", "r²SCAN": 3.63, "PBEsol": 3.94, "RPBE": 3.19}, {"member": "36.9°, Σ5 (310)[001] symmetric tilt boundary", "r²SCAN": 3.66, "PBEsol": 3.85, "RPBE": 3.11}, {"member": "43.6°, Σ29 (520)[001] symmetric tilt boundary", "note": "Few or none of the search's random starts led straight to this form, so a lower one may well exist.", "r²SCAN": 3.71, "PBEsol": 3.95, "RPBE": 3.17}, {"member": "53.1°, Σ5 (210)[001] symmetric tilt boundary", "r²SCAN": 3.83, "PBEsol": 3.96, "RPBE": 3.23}, {"member": "61.9°, Σ17 (530)[001] symmetric tilt boundary", "note": "The grains are distorted even in their middles (an atom's neighbours lie up to 0.13 Å from their places), so the two boundaries interact. ", "r²SCAN": 3.64, "PBEsol": 3.85, "RPBE": 3.06}, {"member": "67.4°, Σ13 (320)[001] symmetric tilt boundary", "note": "The grains are distorted even in their middles (an atom's neighbours lie up to 0.20 Å from their places), so the two boundaries interact. ", "r²SCAN": 3.46, "PBEsol": 3.74, "RPBE": 2.97}, {"member": "73.7°, Σ25 (430)[001] symmetric tilt boundary", "note": "The grains are distorted even in their middles (an atom's neighbours lie up to 0.21 Å from their places), so the two boundaries interact. ", "r²SCAN": 3.68, "PBEsol": 3.92, "RPBE": 3.1}, {"member": "77.3°, Σ41 (540)[001] symmetric tilt boundary", "note": "Few or none of the search's random starts led straight to this form, so a lower one may well exist. The grains are distorted even in their middles (an atom's neighbours lie up to 0.18 Å from their places), so the two boundaries interact. ", "r²SCAN": 3.7, "PBEsol": 3.96, "RPBE": 3.13}], "agreement": {"margin": 0.04, "all methods": {"on_each_member's_sign": {"agree": 10, "disagree": 0}, "on_each_pair's_order": {"agree": 28, "disagree": 2, "too_close_to_tell": 15}}, "PBEsol against r²SCAN": {"on_each_member's_sign": {"agree": 10, "disagree": 0}, "on_each_pair's_order": {"agree": 28, "disagree": 0, "too_close_to_tell": 17}, "mean_difference": 0.261, "mean_absolute_difference_as_percent_of_the_mean_size": 7.0, "mean_absolute_difference_in_changes_between_members_as_percent_of_their_mean_size": 51.5}, "RPBE against r²SCAN": {"on_each_member's_sign": {"agree": 10, "disagree": 0}, "on_each_pair's_order": {"agree": 31, "disagree": 2, "too_close_to_tell": 12}, "mean_difference": -0.53, "mean_absolute_difference_as_percent_of_the_mean_size": 14.2, "mean_absolute_difference_in_changes_between_members_as_percent_of_their_mean_size": 36.7}}}, {"quantity": "the excess volume, in Å³/Å²", "methods_and_checks": ["DFT at 0 K in the DFT code, on the lowest form that a search with potentials found, but for any that was set aside. r²SCAN relaxed it, and PBEsol and RPBE are single points, scaled to their own bulk volumes. The boundary has the crystal's own composition. The parted faces keep the boundary's repeat, with no larger reconstruction, and may keep part of the boundary. A larger repeat or a further search may find a weaker cut. Our energies of conducting compounds' boundaries have no lab check, as we found no usable measurement."], "members": [{"member": "18.9°, Σ37 (610)[001] symmetric tilt boundary", "r²SCAN": 0.18}, {"member": "22.6°, Σ13 (510)[001] symmetric tilt boundary", "r²SCAN": 0.2}, {"member": "28.1°, Σ17 (410)[001] symmetric tilt boundary", "note": "Few or none of the search's random starts led straight to this form, so a lower one may well exist.", "r²SCAN": 0.29}, {"member": "36.9°, Σ5 (310)[001] symmetric tilt boundary", "r²SCAN": 0.25}, {"member": "43.6°, Σ29 (520)[001] symmetric tilt boundary", "note": "Few or none of the search's random starts led straight to this form, so a lower one may well exist.", "r²SCAN": 0.29}, {"member": "53.1°, Σ5 (210)[001] symmetric tilt boundary", "r²SCAN": 0.22}, {"member": "61.9°, Σ17 (530)[001] symmetric tilt boundary", "note": "The grains are distorted even in their middles (an atom's neighbours lie up to 0.13 Å from their places), so the two boundaries interact. ", "r²SCAN": 0.23}, {"member": "67.4°, Σ13 (320)[001] symmetric tilt boundary", "note": "The grains are distorted even in their middles (an atom's neighbours lie up to 0.20 Å from their places), so the two boundaries interact. ", "r²SCAN": 0.25}, {"member": "73.7°, Σ25 (430)[001] symmetric tilt boundary", "note": "The grains are distorted even in their middles (an atom's neighbours lie up to 0.21 Å from their places), so the two boundaries interact. ", "r²SCAN": 0.27}, {"member": "77.3°, Σ41 (540)[001] symmetric tilt boundary", "note": "Few or none of the search's random starts led straight to this form, so a lower one may well exist. The grains are distorted even in their middles (an atom's neighbours lie up to 0.18 Å from their places), so the two boundaries interact. ", "r²SCAN": 0.26}]}]}